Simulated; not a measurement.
{"series": "Adsorption of single atoms on Si(100)-(2×1), with one H on each dimer atom", "what_changes": "the element", "about": "These values are gathered from the members' own records, and the series may have further members that aren't given here. A pair of members is compared in the methods that have both. The methods disagree on it if two put it in opposite orders, each by more than any stated margin, and it's otherwise too close to tell if one is within that margin. Signs are counted likewise. A percentage is null where the mean size is within the margin. Agreement between methods doesn't show that they're right.", "quantities": [{"quantity": "adsorption energy, in eV", "methods_and_checks": ["Plane-wave PAW DFT, with one adsorbate in a periodic slab's cell. A learned potential proposed the poses, r²SCAN+rVV10 relaxed the best, and the other functionals took its lowest structure, which they relaxed again on metals and left as it was elsewhere, so another form may be lower in them. Each value is for the lowest structure found in which the adsorbate stays whole, counted from the clean slab and the free adsorbate, and is negative for binding. A member that reacted in every start, or in effect in its lowest structure, is missing. Reactions weren't searched for and no barrier was calculated, so a member with no remark on a lower product may be only metastable too. Members can also differ in their cell, as each one's coverage shows, and unlike surfaces in their slab's thickness and in how fully they're ended."], "members": [{"member": "H", "note": "0.8 per nm²; H bonded to the surface's Si at 1.50 Å, with 1 Si–Si bond of the slab opened; its class is unchecked against measurements", "r²SCAN+rVV10": -1.31, "rev-vdW-DF2": -1.36, "RPBE-D3": -1.3, "HSE06-D3": -1.24, "ωB97M-V": -1.25}, {"member": "N", "note": "0.8 per nm²; N bonded to the surface's Si at 1.68 Å, with 1 Si–Si bond of the slab opened; its class is unchecked against measurements; its own record has a doubt", "r²SCAN+rVV10": -4.56, "rev-vdW-DF2": -4.87, "RPBE-D3": -4.6, "HSE06-D3": -4.42}, {"member": "F", "note": "0.8 per nm²; F bonded to the surface's Si at 1.62 Å, with 1 Si–Si bond of the slab opened; its class is unchecked against measurements", "r²SCAN+rVV10": -3.76, "rev-vdW-DF2": -3.86, "RPBE-D3": -3.59, "HSE06-D3": -3.57, "ωB97M-V": -3.64}, {"member": "S", "note": "0.8 per nm²; S bonded to the surface's Si at 2.16 Å, with 1 Si–Si bond of the slab opened; its class is unchecked against measurements", "r²SCAN+rVV10": -4.49, "rev-vdW-DF2": -4.45, "RPBE-D3": -4.31, "HSE06-D3": -4.51, "ωB97M-V": -4.44}, {"member": "Cl", "note": "0.8 per nm²; Cl bonded to the surface's Si at 2.08 Å, with 1 Si–Si bond of the slab opened; its class is unchecked against measurements", "r²SCAN+rVV10": -2.06, "rev-vdW-DF2": -2.01, "RPBE-D3": -1.97, "HSE06-D3": -2.04, "ωB97M-V": -1.9}, {"member": "Br", "note": "0.8 per nm²; Br bonded to the surface's Si at 2.24 Å, with 1 Si–Si bond of the slab opened; its class is unchecked against measurements", "r²SCAN+rVV10": -1.51, "rev-vdW-DF2": -1.45, "RPBE-D3": -1.42, "HSE06-D3": -1.54, "ωB97M-V": -1.24}], "agreement": {"margin": 0.05, "all methods": {"on_each_member's_sign": {"agree": 6, "disagree": 0}, "on_each_pair's_order": {"agree": 13, "disagree": 1, "too_close_to_tell": 1}}, "rev-vdW-DF2 against r²SCAN+rVV10": {"on_each_member's_sign": {"agree": 6, "disagree": 0}, "on_each_pair's_order": {"agree": 15, "disagree": 0}, "mean_difference": -0.0517, "mean_absolute_difference_as_percent_of_the_mean_size": 3.4, "mean_absolute_difference_in_changes_between_members_as_percent_of_their_mean_size": 8.9}, "RPBE-D3 against r²SCAN+rVV10": {"on_each_member's_sign": {"agree": 6, "disagree": 0}, "on_each_pair's_order": {"agree": 15, "disagree": 0}, "mean_difference": 0.0833, "mean_absolute_difference_as_percent_of_the_mean_size": 3.3, "mean_absolute_difference_in_changes_between_members_as_percent_of_their_mean_size": 5.9}, "HSE06-D3 against r²SCAN+rVV10": {"on_each_member's_sign": {"agree": 6, "disagree": 0}, "on_each_pair's_order": {"agree": 14, "disagree": 1}, "mean_difference": 0.0617, "mean_absolute_difference_as_percent_of_the_mean_size": 2.7, "mean_absolute_difference_in_changes_between_members_as_percent_of_their_mean_size": 6.1}, "ωB97M-V against r²SCAN+rVV10": {"on_each_member's_sign": {"agree": 5, "disagree": 0}, "on_each_pair's_order": {"agree": 9, "disagree": 0, "too_close_to_tell": 1}, "mean_difference": 0.132, "mean_absolute_difference_as_percent_of_the_mean_size": 5.0, "mean_absolute_difference_in_changes_between_members_as_percent_of_their_mean_size": 6.3}}}]}